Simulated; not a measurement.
{"material": "R-3m BaTiF₆(11-20) on Fm-3m NaBr(110)", "family": "junctions of semiconductors and insulators", "design": {"substrate": "NaBr", "film": "BaTiF6", "fit": 1}, "method": "One abrupt interface between two stoichiometric slabs in vacuum, at 0 K, with the film strained to the substrate. Each crystal was relaxed beforehand in r²SCAN+rVV10 in VASP. The learned potential PET-MAD ranked its faces and endings, and with D3 chose the arrangement, and but for a ferromagnet set the film's thinning and inner displacements and each slab's far face, which DFT holds as they are. r²SCAN+rVV10 in our DFT code (PAW, 480 eV, dipole correction) relaxed up to 6 Å on each side of the interface, and the same atoms of each slab alone, for up to three pairs of endings. The values are those of the pair with the highest work of separation less what its two cuts cost in the potential. Band edges are those of the unstrained bulk crystals in HSE06, plus any spin–orbit shift from r²SCAN in VASP, lined up by the atoms' potentials in each slab's middle, and followed to the interface along any field there.", "check_against_measurements": {"summary": "The valence offsets were compared with published measurements on 103 pairs, whatever face was measured, and the conduction offsets on 40, many of them derived from measured gaps. They were 0.91 and 0.93 eV off (root mean square). Half of the valence offsets were within 0.38 eV, but 19 missed by over 1 eV, and the worst by 3.9 eV. Sorted afterwards, those with a face that is said to be made neutral by a partly filled plane, or with a warning of a field, did no better than predicting no change, and those with a gap of over 6 eV were about 1.2 eV off. The work and the dipole are unchecked. About a fifth of the library was added after this comparison: most of its magnets, ordered alloys and semimetals, every crystal of over 24 atoms, and those with Pr, Nd or a noble gas.", "properties": {"valence offset": {"bar": "missed, with a mean error in a change of 0.92 eV, against a bar of 0.35 and 1.76 for predicting no change", "least_change_taken_as_resolved": "0.95 eV"}, "conduction offset": {"bar": "missed, with a mean error in a change of 0.70 eV, against a bar of 0.35 and 1.42 for predicting no change", "least_change_taken_as_resolved": "0.95 eV"}}}, "known_limit": "Our DFT code often warns that a k-mesh, which is shifted off Γ, lacks the crystal's symmetry. For 107 bulk crystals with that warning, the HSE06 gaps were within 0.1 eV of VASP's. Its effect on the slabs is untested.", "warnings": ["Nothing tests whether the two crystals would react, or whether this interface could be grown. Other faces, endings or oxygen contents can give very different values."], "substrate": {"formula": "NaBr", "space_group": "Fm-3m", "lattice_lengths_A": [5.89, 5.89, 5.89], "face": "(110)", "cells_in_the_ending": 1, "outer_planes_before_relaxing": "NaBr, NaBr at 2.1 Å", "hse06_gap_eV": 5.34, "spin_orbit_coupling_included": true, "bare_ionisation_energy_eV": 6.93, "bare_electron_affinity_eV": 1.59}, "film": {"formula": "BaTiF6", "space_group": "R-3m", "lattice_lengths_A": [7.346, 7.346, 7.177], "face": "(11-20)", "cells_in_the_ending": 1, "outer_planes_before_relaxing": "F₂, BaTiF₂ at 1.3 Å, F₂ at 2.6 Å", "hse06_gap_eV": 6.64, "spin_orbit_coupling_included": true, "bare_ionisation_energy_eV": 10.67, "bare_electron_affinity_eV": 4.03}, "fit": "4 cells of BaTiF₆(11-20) on 5 of NaBr(110), with [0001] along [1-1-2], in 122.7 Å² and 250 atoms; the film is strained by +0.5% and +0.2% in the plane and +0.0% along its normal", "values": {"valence_offset_eV": -3.96, "conduction_offset_eV": -2.66, "work_of_separation_J_per_m2": 0.24, "shortest_distance_across_A": 2.36, "interface_dipole_eV": -0.21, "alignment": "staggered (type II), with the lower conduction edge in BaTiF₆ and the higher valence edge in NaBr"}, "standard_errors": {}, "definitions": {"valence_offset_eV": "The film's valence edge less the substrate's.", "conduction_offset_eV": "The film's conduction edge less the substrate's.", "work_of_separation_J_per_m2": "The energy to part the interface into two relaxed slabs, with the film still strained.", "shortest_distance_across_A": "The shortest distance between an atom of the substrate and one of the film.", "interface_dipole_eV": "How far joining raises the film's levels against the substrate's, from where a common vacuum level puts them."}, "search": ["the learned potential PET-MAD, with D3's dispersion, relaxed 32 placings, and has a work of separation of 0.32 J/m² for this one", "NaBr ends, before relaxing and in one cell of its face, in NaBr, NaBr at 2.1 Å", "BaTiF₆ ends, before relaxing and in one cell of its face, in F₂, BaTiF₂ at 1.3 Å, F₂ at 2.6 Å"], "other_endings": [], "bonding": "shortest distance across 2.36 Å (F–Na, the film's atom first); contacts within 1.17 times their covalent radii and 0.7 Å of both atoms' shortest: F–Na 5.7 per nm² at 2.36–2.60 Å, Ba–Br 2.4 per nm² at 3.45–3.58 Å", "structure": {"cell_A": [[4.165, 5.89, 0.0], [-12.495, 11.78, 0.0], [0.0, 0.0, 50.4]], "symbols": "Na Br Na Br Na Br Na Br Na Br Na Br Na Br Na Br Na Br Na Br Na Br Na Br Na Br Na Br Na Br Na Br Na Br Na Br Na Br Na Br Na Br Na Br Na Br Na Br Na Br Na Br Na Br Na Br Na Br Na Br Na Br Na Br Na Br Na Br Na Br Na Br Na Br Na Br Na Br Na Br Na Br Na Br Na Br Na Br Na Br F F Ba Ti F F F F F F Ba Ti F F F F F F Ba Ti F F F F F F Ba Ti F F F F F F Ba Ti F F F F F F Ba Ti F F F F F F Ba Ti F F F F F F Ba Ti F F F F F F Ba Ti F F F F F F Ba Ti F F F F F F Ba Ti F F F F F F Ba Ti F F F F F F Ba Ti F F F F F F Ba Ti F F F F F F Ba Ti F F F F F F Ba Ti F F F F F F Ba Ti F F F F F F Ba Ti F F F F F F Ba Ti F F F F F F Ba Ti F F F F", "substrate_atoms": 90, "positions_from_the_learned_potential_A": [[-8.33, 11.78, 7.38], [-8.32, 14.72, 7.15], [-6.24, 14.73, 9.18], [-6.25, 11.78, 9.31], [-8.33, 11.78, 11.4], [-8.33, 14.72, 11.35], [-6.25, 14.73, 13.45], [-6.25, 11.78, 13.45], [-8.33, 11.78, 15.53], [-8.33, 14.73, 15.53], [-6.25, 14.73, 17.61], [-6.25, 11.78, 17.61], [-8.33, 11.78, 19.74], [-8.3, 14.73, 19.68], [-6.24, 14.72, 21.99], [-6.17, 11.82, 21.73], [-8.08, 11.8, 23.76], [-8.53, 14.49, 23.82], [-4.17, 5.89, 7.38], [-4.16, 8.83, 7.15], [-2.07, 8.84, 9.18], [-2.08, 5.89, 9.31], [-4.17, 5.89, 11.4], [-4.16, 8.83, 11.35], [-2.08, 8.84, 13.45], [-2.08, 5.89, 13.45], [-4.16, 5.89, 15.53], [-4.16, 8.84, 15.53], [-2.08, 8.84, 17.61], [-2.08, 5.89, 17.61], [-4.23, 5.92, 19.76], [-4.16, 8.84, 19.6], [-2.01, 8.89, 21.77], [-2.12, 5.88, 21.69], [-3.72, 6.09, 24.09], [-4.17, 8.83, 23.45], [-4.17, 11.78, 7.38], [-8.32, 8.83, 7.15], [-6.24, 8.84, 9.18], [-2.08, 11.78, 9.31], [-4.17, 11.78, 11.4], [-8.33, 8.83, 11.35], [-6.25, 8.84, 13.45], [-2.08, 11.78, 13.45], [-4.16, 11.78, 15.53], [-8.33, 8.84, 15.53], [-6.25, 8.84, 17.61], [-6.25, 5.89, 17.61], [-4.09, 11.77, 19.77], [-8.36, 8.84, 19.7], [-6.3, 8.79, 21.74], [-6.23, 5.89, 21.96], [-4.47, 11.56, 24.12], [-8.14, 9.01, 24.02], [4.16, 5.89, 7.38], [0.01, 2.94, 7.15], [-10.4, 14.73, 9.18], [-10.41, 11.78, 9.31], [4.16, 5.89, 11.4], [0.0, 2.94, 11.35], [2.08, 2.95, 13.45], [-10.41, 11.78, 13.45], [0.0, 0.0, 15.53], [0.0, 2.95, 15.53], [2.08, 2.95, 17.61], [-10.41, 11.78, 17.61], [-12.49, 11.78, 19.75], [-0.01, 2.93, 19.63], [-10.39, 14.72, 21.71], [-10.41, 11.71, 21.85], [0.04, 0.18, 23.9], [0.07, 3.1, 23.59], [-0.0, 5.89, 7.38], [0.01, 8.83, 7.15], [-2.07, 2.95, 9.18], [2.08, 5.89, 9.31], [-0.0, 5.89, 11.4], [0.0, 8.83, 11.35], [-2.08, 2.95, 13.45], [2.08, 5.89, 13.45], [0.0, 5.89, 15.53], [-0.0, 8.84, 15.53], [-2.08, 2.95, 17.61], [2.08, 5.89, 17.61], [0.02, 5.87, 19.72], [0.01, 8.83, 19.68], [-2.14, 2.95, 21.86], [2.11, 5.93, 21.84], [-0.19, 5.84, 23.72], [-0.12, 8.68, 24.02], [-1.66, 5.8, 43.25], [-2.1, 3.05, 43.24], [-10.22, 14.74, 41.84], [-1.89, 4.43, 42.05], [-3.78, 4.5, 42.05], [0.0, 4.36, 42.02], [-1.98, 3.12, 40.67], [-1.81, 5.75, 40.68], [-4.98, 5.04, 39.55], [1.21, 3.81, 39.54], [-0.85, 2.22, 38.26], [1.23, 5.17, 38.26], [-0.63, 5.08, 38.26], [-3.16, 3.78, 38.25], [1.17, 3.82, 36.96], [-4.96, 5.05, 36.96], [-1.83, 5.78, 35.89], [-1.95, 3.08, 35.89], [-10.22, 14.74, 34.59], [-1.89, 4.43, 34.59], [-3.75, 4.34, 34.59], [-0.03, 4.51, 34.58], [-1.96, 3.08, 33.29], [-1.84, 5.78, 33.29], [-4.95, 5.04, 32.22], [1.18, 3.81, 32.21], [-0.84, 2.24, 30.93], [1.24, 5.18, 30.92], [-0.63, 5.12, 30.87], [-3.15, 3.72, 30.92], [1.21, 3.89, 29.57], [-4.92, 5.06, 29.65], [-1.77, 5.96, 28.26], [-1.86, 3.35, 28.55], [0.24, 7.55, 27.33], [-1.8, 4.5, 27.06], [-3.7, 4.53, 27.04], [0.09, 4.61, 27.01], [-1.88, 2.97, 26.09], [-1.73, 5.68, 25.57], [-3.74, 10.22, 43.25], [-4.18, 7.47, 43.24], [0.19, 7.38, 41.84], [-3.97, 8.85, 42.05], [-5.86, 8.92, 42.05], [-2.08, 8.78, 42.02], [-4.07, 7.54, 40.67], [-3.89, 10.17, 40.68], [-7.06, 9.46, 39.55], [-0.87, 8.23, 39.54], [-2.94, 6.64, 38.26], [-0.85, 9.58, 38.26], [-2.71, 9.49, 38.26], [-5.24, 8.19, 38.25], [-0.92, 8.23, 36.96], [-7.04, 9.46, 36.96], [-3.91, 10.2, 35.89], [-4.03, 7.49, 35.89], [0.19, 7.37, 34.59], [-3.98, 8.85, 34.59], [-5.84, 8.76, 34.59], [-2.11, 8.93, 34.58], [-4.04, 7.5, 33.29], [-3.92, 10.2, 33.29], [-7.04, 9.46, 32.22], [-0.91, 8.23, 32.21], [-2.92, 6.64, 30.89], [-0.85, 9.58, 30.96], [-2.71, 9.56, 30.93], [-5.25, 8.12, 30.91], [-0.94, 8.28, 29.61], [-7.05, 9.42, 29.62], [-3.89, 10.08, 28.55], [-4.09, 7.57, 28.54], [-6.08, 5.87, 27.48], [-4.0, 8.82, 27.14], [-5.87, 8.85, 27.06], [-2.13, 8.8, 27.06], [-4.15, 7.27, 26.08], [-3.84, 10.37, 26.08], [-5.82, 14.64, 43.25], [-6.27, 11.88, 43.24], [-6.06, 5.91, 41.84], [-6.05, 13.27, 42.05], [-7.95, 13.34, 42.05], [-4.16, 13.2, 42.02], [-6.15, 11.96, 40.67], [-5.97, 14.59, 40.68], [-9.15, 13.88, 39.55], [-7.12, 6.76, 39.54], [-5.02, 11.05, 38.26], [-7.1, 8.11, 38.26], [-4.8, 13.91, 38.26], [-7.32, 12.61, 38.25], [-7.16, 6.76, 36.96], [-9.12, 13.88, 36.96], [-5.99, 14.61, 35.89], [-6.11, 11.91, 35.89], [-6.06, 5.9, 34.59], [-6.06, 13.26, 34.59], [-7.92, 13.18, 34.59], [-4.2, 13.35, 34.58], [-6.12, 11.92, 33.29], [-6.0, 14.62, 33.29], [-9.12, 13.88, 32.22], [-7.15, 6.76, 32.21], [-5.05, 11.04, 30.89], [-7.12, 8.11, 30.96], [-4.81, 13.96, 30.97], [-7.33, 12.55, 30.85], [-3.07, 12.64, 29.63], [-9.17, 13.86, 29.61], [-6.03, 14.27, 28.6], [-6.17, 11.67, 28.27], [-8.24, 10.1, 27.33], [-6.19, 13.14, 27.09], [-8.06, 13.05, 27.14], [-4.29, 13.12, 26.96], [-6.34, 11.98, 25.6], [-6.21, 14.69, 26.15], [0.43, 1.39, 43.25], [-8.35, 16.3, 43.24], [-8.14, 10.32, 41.84], [-12.3, 11.79, 42.05], [2.47, 5.97, 42.05], [-10.41, 11.72, 42.02], [-8.23, 16.38, 40.67], [0.27, 1.34, 40.68], [1.27, 6.51, 39.55], [-9.2, 11.17, 39.54], [-7.1, 15.47, 38.26], [-9.18, 12.53, 38.26], [-11.04, 12.44, 38.26], [3.09, 5.25, 38.25], [-9.25, 11.18, 36.96], [1.29, 6.52, 36.96], [0.25, 1.36, 35.89], [-8.19, 16.33, 35.89], [-8.14, 10.32, 34.59], [-12.31, 11.79, 34.59], [2.49, 5.81, 34.59], [-10.44, 11.88, 34.58], [-8.21, 16.33, 33.29], [0.25, 1.36, 33.29], [1.29, 6.52, 32.22], [-9.24, 11.18, 32.21], [-7.12, 15.44, 30.93], [-9.2, 12.52, 30.92], [-11.06, 12.46, 30.93], [3.1, 5.23, 30.88], [-9.28, 11.13, 29.64], [1.27, 6.6, 29.68], [0.4, 1.42, 28.53], [-8.18, 16.3, 28.46], [-10.17, 14.78, 27.16], [-12.27, 11.85, 27.27], [2.52, 6.13, 27.34], [-10.41, 11.63, 27.15], [-8.5, 16.58, 25.87], [0.52, 1.36, 25.96]], "relaxed_positions_A": [[-8.33, 11.78, 7.38], [-8.32, 14.72, 7.15], [-6.24, 14.73, 9.18], [-6.25, 11.78, 9.31], [-8.33, 11.78, 11.4], [-8.33, 14.72, 11.35], [-6.25, 14.73, 13.45], [-6.25, 11.78, 13.45], [-8.33, 11.78, 15.53], [-8.33, 14.73, 15.53], [-6.25, 14.73, 17.61], [-6.25, 11.78, 17.61], [-8.33, 11.77, 19.68], [-8.32, 14.71, 19.72], [-6.28, 14.69, 21.98], [-6.17, 11.8, 21.72], [-8.2, 11.71, 23.58], [-8.56, 14.4, 23.91], [-4.17, 5.89, 7.38], [-4.16, 8.83, 7.15], [-2.07, 8.84, 9.18], [-2.08, 5.89, 9.31], [-4.17, 5.89, 11.4], [-4.16, 8.83, 11.35], [-2.08, 8.84, 13.45], [-2.08, 5.89, 13.45], [-4.16, 5.89, 15.53], [-4.16, 8.84, 15.53], [-2.08, 8.84, 17.61], [-2.08, 5.89, 17.61], [-4.24, 5.92, 19.72], [-4.17, 8.84, 19.63], [-2.05, 8.89, 21.78], [-2.13, 5.9, 21.69], [-3.75, 6.07, 24.04], [-4.19, 8.82, 23.53], [-4.17, 11.78, 7.38], [-8.32, 8.83, 7.15], [-6.24, 8.84, 9.18], [-2.08, 11.78, 9.31], [-4.17, 11.78, 11.4], [-8.33, 8.83, 11.35], [-6.25, 8.84, 13.45], [-2.08, 11.78, 13.45], [-4.16, 11.78, 15.53], [-8.33, 8.84, 15.53], [-6.25, 8.84, 17.61], [-6.25, 5.89, 17.61], [-4.09, 11.77, 19.73], [-8.36, 8.83, 19.74], [-6.29, 8.78, 21.75], [-6.24, 5.88, 22.0], [-4.47, 11.59, 24.06], [-8.17, 8.94, 24.05], [4.16, 5.89, 7.38], [0.01, 2.94, 7.15], [-10.4, 14.73, 9.18], [-10.41, 11.78, 9.31], [4.16, 5.89, 11.4], [0.0, 2.94, 11.35], [2.08, 2.95, 13.45], [-10.41, 11.78, 13.45], [0.0, 0.0, 15.53], [0.0, 2.95, 15.53], [2.08, 2.95, 17.61], [-10.41, 11.78, 17.61], [-12.5, 11.78, 19.69], [-0.0, 2.94, 19.67], [-10.4, 14.72, 21.74], [-10.46, 11.69, 21.81], [0.04, 0.23, 23.88], [0.06, 3.16, 23.65], [-0.0, 5.89, 7.38], [0.01, 8.83, 7.15], [-2.07, 2.95, 9.18], [2.08, 5.89, 9.31], [-0.0, 5.89, 11.4], [0.0, 8.83, 11.35], [-2.08, 2.95, 13.45], [2.08, 5.89, 13.45], [0.0, 5.89, 15.53], [0.0, 8.84, 15.53], [-2.08, 2.95, 17.61], [2.08, 5.89, 17.61], [0.01, 5.88, 19.68], [0.01, 8.84, 19.72], [-2.13, 2.97, 21.85], [2.12, 5.95, 21.85], [-0.17, 5.9, 23.64], [-0.12, 8.75, 24.1], [-1.65, 5.81, 43.23], [-2.1, 3.05, 43.22], [-10.22, 14.74, 41.82], [-1.89, 4.43, 42.03], [-3.78, 4.5, 42.03], [0.01, 4.36, 42.0], [-1.98, 3.12, 40.65], [-1.81, 5.75, 40.66], [-4.98, 5.04, 39.53], [1.21, 3.81, 39.52], [-0.85, 2.22, 38.24], [1.23, 5.17, 38.24], [-0.63, 5.08, 38.24], [-3.15, 3.78, 38.23], [1.17, 3.82, 36.94], [-4.96, 5.05, 36.94], [-1.83, 5.78, 35.87], [-1.94, 3.08, 35.86], [-10.22, 14.74, 34.57], [-1.89, 4.43, 34.57], [-3.75, 4.34, 34.57], [-0.03, 4.51, 34.56], [-1.95, 3.08, 33.26], [-1.83, 5.78, 33.27], [-4.95, 5.04, 32.19], [1.18, 3.81, 32.19], [-0.84, 2.25, 30.88], [1.24, 5.18, 30.89], [-0.63, 5.12, 30.87], [-3.15, 3.74, 30.91], [1.22, 3.88, 29.56], [-4.94, 5.06, 29.63], [-1.78, 5.96, 28.29], [-1.85, 3.35, 28.59], [0.24, 7.54, 27.3], [-1.79, 4.49, 27.08], [-3.69, 4.5, 27.09], [0.1, 4.62, 27.07], [-1.84, 2.94, 26.15], [-1.72, 5.67, 25.61], [-3.74, 10.22, 43.23], [-4.18, 7.47, 43.22], [0.19, 7.38, 41.82], [-3.97, 8.85, 42.03], [-5.86, 8.92, 42.03], [-2.08, 8.78, 42.0], [-4.06, 7.54, 40.65], [-3.89, 10.17, 40.66], [-7.06, 9.46, 39.53], [-0.87, 8.23, 39.52], [-2.93, 6.64, 38.24], [-0.85, 9.58, 38.24], [-2.71, 9.49, 38.24], [-5.23, 8.2, 38.23], [-0.91, 8.24, 36.94], [-7.04, 9.46, 36.94], [-3.91, 10.2, 35.87], [-4.03, 7.5, 35.86], [0.19, 7.37, 34.57], [-3.97, 8.85, 34.57], [-5.83, 8.76, 34.57], [-2.11, 8.93, 34.56], [-4.04, 7.5, 33.26], [-3.91, 10.2, 33.27], [-7.03, 9.46, 32.19], [-0.9, 8.23, 32.19], [-2.91, 6.64, 30.83], [-0.85, 9.59, 30.93], [-2.71, 9.56, 30.93], [-5.25, 8.14, 30.91], [-0.94, 8.28, 29.59], [-7.05, 9.42, 29.6], [-3.88, 10.06, 28.56], [-4.09, 7.58, 28.56], [-6.07, 5.87, 27.41], [-3.99, 8.82, 27.13], [-5.86, 8.82, 27.06], [-2.12, 8.83, 27.07], [-4.1, 7.23, 26.13], [-3.86, 10.41, 26.12], [-5.82, 14.64, 43.23], [-6.26, 11.89, 43.22], [-6.05, 5.91, 41.82], [-6.05, 13.27, 42.03], [-7.94, 13.34, 42.03], [-4.16, 13.2, 42.0], [-6.15, 11.96, 40.65], [-5.97, 14.59, 40.66], [-9.14, 13.88, 39.53], [-7.12, 6.76, 39.52], [-5.01, 11.06, 38.24], [-7.1, 8.11, 38.24], [-4.79, 13.91, 38.24], [-7.32, 12.61, 38.23], [-7.16, 6.76, 36.94], [-9.12, 13.88, 36.94], [-5.99, 14.62, 35.87], [-6.11, 11.91, 35.86], [-6.06, 5.9, 34.57], [-6.05, 13.27, 34.57], [-7.92, 13.18, 34.57], [-4.19, 13.35, 34.56], [-6.12, 11.92, 33.26], [-6.0, 14.62, 33.27], [-9.11, 13.88, 32.19], [-7.15, 6.76, 32.19], [-5.05, 11.05, 30.84], [-7.11, 8.11, 30.93], [-4.8, 13.95, 30.96], [-7.33, 12.56, 30.84], [-3.05, 12.64, 29.61], [-9.18, 13.86, 29.59], [-6.02, 14.29, 28.64], [-6.14, 11.69, 28.32], [-8.21, 10.14, 27.29], [-6.17, 13.16, 27.12], [-8.04, 13.04, 27.21], [-4.28, 13.17, 27.03], [-6.29, 11.99, 25.66], [-6.23, 14.73, 26.22], [0.43, 1.39, 43.23], [-8.35, 16.3, 43.22], [-8.14, 10.32, 41.82], [-12.3, 11.8, 42.03], [2.47, 5.98, 42.03], [-10.41, 11.72, 42.0], [-8.23, 16.38, 40.65], [0.28, 1.34, 40.66], [1.27, 6.52, 39.53], [-9.2, 11.17, 39.52], [-7.1, 15.47, 38.24], [-9.18, 12.53, 38.24], [-11.04, 12.44, 38.24], [3.1, 5.25, 38.23], [-9.24, 11.18, 36.94], [1.29, 6.52, 36.94], [0.26, 1.36, 35.87], [-8.19, 16.33, 35.86], [-8.14, 10.32, 34.57], [-12.3, 11.79, 34.57], [2.5, 5.81, 34.57], [-10.44, 11.88, 34.56], [-8.2, 16.33, 33.26], [0.25, 1.37, 33.27], [1.3, 6.52, 32.19], [-9.23, 11.18, 32.19], [-7.11, 15.45, 30.88], [-9.2, 12.52, 30.89], [-11.06, 12.46, 30.92], [3.11, 5.24, 30.86], [-9.26, 11.13, 29.63], [1.26, 6.6, 29.67], [0.38, 1.43, 28.54], [-8.19, 16.28, 28.45], [-10.14, 14.78, 27.09], [-12.27, 11.85, 27.27], [2.52, 6.11, 27.35], [-10.41, 11.64, 27.21], [-8.49, 16.62, 25.85], [0.53, 1.37, 25.98]], "largest_force_eV_per_A": 0.046}, "run_times": ["structure search with the learned potential PET-MAD and D3 (250 atoms): 722 s on 16 vCPUs (AMD EPYC).", "r²SCAN+rVV10 potentials and edges of a bulk crystal in our DFT code, 2 runs (2 to 8 atoms): 4 to 5 s each on 16 vCPUs (AMD EPYC).", "HSE06 band edges of a bulk crystal in our DFT code, 2 runs (2 to 8 atoms): 5 to 7 s each on 16 vCPUs (AMD EPYC).", "r²SCAN+rVV10 relaxation of a slab in our DFT code, 3 runs (90 to 250 atoms): 40 to 1,033 s each on 16 vCPUs (AMD EPYC, Intel Xeon).", "r²SCAN+rVV10 single point of a slab in our DFT code (250 atoms): 215 s on 60 vCPUs (AMD EPYC).", "r²SCAN+rVV10 single point of a slab in our DFT code, 2 runs (90 to 160 atoms): 73 to 96 s each on 16 vCPUs (AMD EPYC, Intel Xeon)."]}